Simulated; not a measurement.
{"reaction": "YCl3 + H → YCl2 + HCl", "what": "Abstraction in the gas: H takes Cl from Y.", "about": "One reaction of two uncharged molecules in the gas. The first is a precursor for atomic layer or chemical vapour deposition, a fragment of one or the product of its earlier exchanges, and the other a co-reactant, etchant, by-product or radical that it may meet. Such reactions run where doses overlap, and are only analogues of those on a surface. The reaction was listed by rule, so the same pair may react faster in another way, and its molecules may never have been made. Each is taken as a monomer, though some, such as BH3 and many of Al's, dimerise. Formulas show which atoms are joined, and no multiple bonds.", "method": {"program": "PySCF 2.15.1, in Gaussian basis sets with density fitting. Elements beyond Kr have scalar-relativistic core potentials, and lighter ones no relativity.", "search": "The learned potential OrbMol-v2 searched each molecule's shapes, conformers and spins. It sought the path from random guesses with the bonds half made, and by drawing the free molecules together, and followed each saddle down on both sides. Isomers of one complex are taken to interconvert freely.", "structures": "The lowest few forms of each molecule and the lowest path's saddles were relaxed in ωB97X-D3(BJ), in def2-TZVP with def2-SVP on C and H. So were that path's intermediates, and the reactants' complex and the deepest one where the potential binds them by over 34 kJ/mol, in one whole spin. That functional also gave the harmonic vibrations (by finite differences), the dipoles, the Mayer bond orders and the Hirshfeld charges, whose free atoms are spherical, spin-restricted Hartree–Fock ones.", "energies": "Single points on those structures in def2-TZVPD, with no counterpoise correction. ωB97M-V is the main method, and each molecule has the spin that is lowest in it. Open shells are unrestricted, and so is a singlet saddle, pair's complex or molecule with a partly filled d shell, where ωB97X-D3(BJ) finds that lower. Those states were tested for stability only in that functional, from which the others start. The d⁰ molecules of Cr, Ru and Os were tested too, unless a doubt says otherwise, but are taken as open shells only where all four functionals prefer that by 8 kJ/mol or more, since exact exchange favours it. Other singlet molecules are restricted and untested. r²SCAN has no exact exchange, and usually puts barriers too low. Spin–orbit coupling is left out, but for the levels of free O, OH and halogen atoms, which are from separate first-order PBE0 runs in our DFT code.", "CCSD(T)": "On restricted Hartree–Fock orbitals with a frozen core, in def2-TZVPP, plus MP2's change on going to def2-QZVPP. It isn't extrapolated to a complete basis. Transition metals' outer s and p shells, and the d shells of Ga to Br and In to I, are correlated in these valence bases with no counterpoise correction, which overbinds their saddles and complexes (by up to 26 kJ/mol, or 39%, in a few tests in MP2).", "thermal_terms": "Ideal gases at 1 bar, of rigid rotors with unscaled harmonic vibrations, each in one conformer. The entropy of modes under about 100 cm⁻¹ is damped by Grimme's formula. All the methods share these terms.", "rates": "Transition-state theory from the free reactants over each saddle, with Eckart's tunnelling. That is in series with their meeting, as hard spheres 5 Å across, and with the products' parting, by detailed balance with such a meeting (or for a single product, with its falling apart at kT/h). They're forward rates, in the limit of high pressure, with any complex in a steady state. An error of 10 kJ/mol changes one eightfold at 300 °C. The shared entropies' error can be tenfold too, and isn't in the spread."}, "known_errors": ["Against measurements on small molecules, ωB97M-V missed three of our five marks. Its reaction enthalpies are off by 7 kJ/mol on average (8%) in 27 cases with no transition metal, which passed, and by 20 (24%) in 14 with one, which missed. Its 16 rates of abstraction are off threefold on average, which passed. Its 12 other rates are off twentyfold, and their changes between like cases by 106%, which missed. The worst are its only two of transition metals: Ti(NMe2)4 with NH3 is ten million times too slow, for no known reason, and Fe(CO)4 with H2, which changes spin, 20,000 times too fast. Its 20 activation energies are off by 7 kJ/mol (42%), which missed. In that order CCSD(T), which lacks that Ti case, is off by 6%, 16%, elevenfold, eightfold and 21%. Four more cases have no calculated rate. Nearly all the rates are of silanes and germanes, and none is of Mo, W, Ru, Rh or Ir, nor of an exchange between centres, a silylation, an addition to an oxo or a transfer of O.", "In 47 random cases with a rate, most of them small, a separate search from other random starts gave one over ten times higher in 1 (2%), by 300,000 times, and over ten times lower in 2.", "DFT refines only the potential's lowest saddle for a stage, unless that fails. "], "molecules": {"YCl3": {"spin": "singlet", "reacting_bonds": ["Y–Cl 2.43 Å, order 1.02"], "charges_e": ["Y +0.87"], "dipole_D": 0.06, "symmetry_number": 6}, "H": {"spin": "doublet", "dipole_D": 0.0, "symmetry_number": 1}, "YCl2": {"spin": "doublet", "charges_e": ["Y +0.60"], "dipole_D": 2.83, "symmetry_number": 2}, "HCl": {"spin": "singlet", "reacting_bonds": ["H–Cl 1.28 Å, order 0.99"], "dipole_D": 1.26, "symmetry_number": 1}}, "reaction_enthalpy_at_298_K_kJ_mol": {"ωB97M-V": 85.5, "PW6B95-D3(BJ)": 80.2, "PBE0-D3(BJ)": 82.8, "r²SCAN-D4": 86.8, "CCSD(T)": 84.8, "range": "6.6 kJ/mol, 8% of their mean size", "signs": "agree"}, "of_which_zero_point_kJ_mol": 14.8, "reaction_entropy_at_298_K_J_mol_K": 41.4, "ωB97M-V_reaction_free_energy_at_1_bar_kJ_mol": {"100 °C": 69.6, "200 °C": 65.2, "300 °C": 60.9, "400 °C": 56.8}, "paths": [{"whole_spin": "doublet", "tries": 240, "path": "The lowest found. A lower one may exist.", "stages": [{"saddle_between": "the reactants' complex and the products' complex, by descents in DFT", "imaginary_mode_cm-1": "172i", "enthalpy_over_the_free_reactants_at_298_K_kJ_mol": {"ωB97M-V": 59.2, "PW6B95-D3(BJ)": 53.0, "PBE0-D3(BJ)": 51.3, "r²SCAN-D4": 46.4, "CCSD(T)": 55.7, "range": "12.8 kJ/mol, 24% of their mean size", "signs": "agree"}, "of_which_zero_point_kJ_mol": 16.5, "entropy_at_298_K_J_mol_K": -71.6, "parting": ["Y–Cl 2.80 Å, order 0.33"], "forming": ["H–Cl 1.30 Å, order 0.91"], "charge_on_the_first_reactants_atoms_e": -0.17, "spin_on_them": 0.97, "structure_Å": "Y 0.00 0.00 0.00; Cl -0.26 2.33 1.52; Cl 1.44 -1.96 0.24; Cl -1.36 0.78 -1.88; H -1.53 2.03 1.56"}], "lowest_complexes_found": [{"what": "the reactants' complex", "enthalpy_over_the_free_reactants_at_298_K_kJ_mol": {"ωB97M-V": -9.9, "PW6B95-D3(BJ)": -19.1, "PBE0-D3(BJ)": -19.2, "r²SCAN-D4": -32.1, "range": "22.2 kJ/mol, 111% of their mean size", "signs": "agree"}, "entropy_at_298_K_J_mol_K": -82.4, "parting": ["Y–Cl 2.50 Å, order 0.83"], "forming": ["H–Cl 2.03 Å, order 0.23"], "other_bonds_between_the_two": ["Y–H 2.22 Å, order 0.38"], "charge_on_the_first_reactants_atoms_e": -0.02, "spin_on_them": 0.5}]}], "rates": {"°C": [100, 200, 300, 400], "log10_rate_constant_cm3_per_molecule_and_s": {"ωB97M-V": [-19.2, -16.9, -15.5, -14.5], "PW6B95-D3(BJ)": [-18.5, -16.2, -14.9, -14.1], "PBE0-D3(BJ)": [-18.8, -16.4, -14.9, -14.0], "r²SCAN-D4": [-19.3, -16.7, -15.0, -14.0], "CCSD(T)": [-19.1, -16.6, -15.2, -14.3], "range": [0.8, 0.7, 0.6, 0.5]}, "ωB97M-V_log10_chance_per_collision": [-10.6, -8.3, -6.9, -6.0], "ωB97M-V_limited_at_300_°C_by": "a saddle", "ωB97M-V_tunnelling_factor_at_the_highest_saddle": [1.0, 1.0, 1.0, 1.0]}, "run_times": ["search over shapes, conformers and spins, with the learned potential OrbMol-v2, 3 runs (2 to 4 atoms): 10 to 12 s each on 4 vCPUs (AMD EPYC).", "ωB97X-D3(BJ) relaxations and vibrations, and single points in four functionals, in PySCF (4 atoms): 78 s on 8 vCPUs (AMD EPYC).", "ωB97X-D3(BJ) relaxations and vibrations, and single points in four functionals, in PySCF, 2 runs (1 to 2 atoms): 3 to 8 s each on 4 vCPUs (AMD EPYC).", "ωB97X-D3(BJ) relaxations and vibrations, and single points in four functionals, in PySCF (3 atoms): 86 s on 16 vCPUs (AMD EPYC).", "search for a reaction's path, with the learned potential OrbMol-v2, 2 runs (5 atoms): 95 to 146 s each on 16 vCPUs (AMD EPYC).", "ωB97X-D3(BJ) saddle search and vibrations, and single points in four functionals, in PySCF (5 atoms): 857 s on 8 vCPUs (AMD EPYC).", "ωB97X-D3(BJ) relaxation of a complex, its vibrations, and single points in four functionals, in PySCF (5 atoms): 267 s on 8 vCPUs (Intel Xeon).", "CCSD(T) in a triple-zeta basis, and MP2 in that and a quadruple-zeta one, in PySCF, 2 runs (4 to 5 atoms): 117 to 1,137 s each on 8 vCPUs (AMD EPYC).", "CCSD(T) in a triple-zeta basis, and MP2 in that and a quadruple-zeta one, in PySCF, 3 runs (1 to 3 atoms): 2 to 161 s each on 4 vCPUs (AMD EPYC)."]}